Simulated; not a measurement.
{"subject": "a clean grain boundary", "material": "ZrN (rock salt)", "boundary": "Σ11 (332)[1-10] symmetric tilt boundary", "method": "Plane-wave PAW DFT in our DFT code, at 0 K, without vibrations or spin–orbit coupling. The cell is a periodic bicrystal of 100 atoms, with two equivalent boundaries about 13 Å apart. r²SCAN relaxed its atoms (to 0.01 eV/Å, from a shaken start in place of the program's test for saddles) and its third vector, with the other two held at r²SCAN's bulk lattice. The boundary's energy is the bicrystal's excess over the perfect crystal, on the same k-points in the plane. The work of separation is the energy to part one boundary into two faces in 2 times its repeat, so it has no plastic work and no larger reconstruction. The faces are as the cut leaves them, and may keep part of the boundary. They may also be rough, or rebuild within that repeat as they relax. r²SCAN relaxed the faces on a coarser mesh, and their energy is on one as fine as the bicrystal's. Wherever its k-points in the plane aren't the bicrystal's, the work counts from a further single point of the bicrystal on them. The values in PBEsol and RPBE are single points on r²SCAN's structures, scaled evenly to each method's own bulk volume. The bicrystal's mesh has 72 k-points, a Gaussian smearing of 0.15 eV is extrapolated to none, and the smooth cutoff's middle is 510 eV in r²SCAN, 480 eV in PBEsol and 480 eV in RPBE. The search for lower electronic states was on for these energies.", "search": "Potentials only proposed the structures. 4,315 trials, many with annealing, varied the grains' slide and the boundary's number of atoms, in repeats of up to 2 coincidence cells, at the crystal's own composition. Most ran on the learned potential NEP89, and the learned potential PET-MAD ranked the best. The first two searches, which were independent, ended on the same energy. r²SCAN relaxed 5 candidates, and this is the lowest that ended soundly, or the simplest within 0.003 J/m² plus 0.7% of it. The cut is the weaker in r²SCAN of the two weakest that the potential found in 729 trials, in the boundary's own repeat and a larger one. It tried flat and wavy cuts, and others from annealing which side each atom goes to, on a fitted count of broken bonds.", "lab_check": "Our energies of conducting compounds' boundaries have no lab check, as we found no usable measurement.", "our_tests": "These are of samples from all our crystals. Of 62 boundaries searched again, about three times as long and from other seeds, 4 fell by 3 to 5% in energy and no other by over 1%. In 30, grains 1.7 times as thick changed the energy by 1.3% on average (at most 6.5%), and the excess volume by 0.03 Å (10% of its mean). Relaxing 13 again, with no symmetry and the program's own tolerances and test for saddles, left 12 within 0.5%, while one grain of the other transformed. On six, VASP's r²SCAN was within 3% of our DFT code's in the work of separation, and in the energy within 4%, or 0.003 J/m² for a twin of 0.02.", "doubts": ["Its work of separation is an upper bound, as a larger repeat or a further search may find a weaker cut.", "Some of these results are doubtful; see the notes after them."], "geometry": {"relation": "The upper grain is the lower one turned by 180° about the boundary's normal.", "disorientation_deg": 50.5, "lower_grain's_directions": {"x": "[1-10]", "y": "[11-3]"}, "r²SCAN_lattice_constants_A": [4.586, 4.586, 4.586], "in_series": ["symmetric tilt about [1-10], at 129.5° (the tilt angle, which is 0° on (001))", "the misorientation of the (113) twin, on other planes through [1-10], at 90° (the plane's inclination to (113))"]}, "boundary_energy_J_m2": {"r²SCAN": 1.956, "PBEsol": 2.226, "RPBE": 1.805}, "work_of_separation_J_m2": {"r²SCAN": 3.29, "PBEsol": 3.48, "RPBE": 2.52}, "agreement": "The methods agree on the sign of the boundary's energy, and span 22% of r²SCAN's value. The methods agree on the sign of the work of separation, and span 29% of r²SCAN's value.", "r²SCAN_plain_faces": {"about": "r²SCAN relaxed the perfect crystal's slab, 14 Å thick or more and in its smallest repeat, at the flat cut on this plane that the potential found weakest. Where the grains' planes differ, it's the mean of their two slabs. The work to those faces is the work of that cleaving less the boundary's energy.", "work_of_cleaving_the_perfect_crystal_J_m2": 5.29, "work_of_separation_to_those_faces_J_m2": 3.33}, "r²SCAN_form": {"about": "A bond joins unlike atoms within 2.87 Å, so any between like atoms go uncounted. An atom is disturbed if its nearest shells, of twelve or more atoms, lie, as a root mean square, over a tenth of the shortest bond from their places in either grain. A hole's radius is the distance from its middle to the nearest nucleus. Counts are for one boundary.", "excess_volume_A3_per_A2": 0.56, "repeat_in_coincidence_cells": 1, "repeat's_area_A2": 49.3, "the_boundary's_plane_is": "a glide plane", "disturbed_atoms_per_nm2": 52.7, "net_bonds_missing_per_nm2": 12.2, "bonds_cut_in_separation_per_nm2": 20.3, "shortest_distances_A": {"bicrystal": {"N–N": 2.62, "N–Zr": 2.13, "Zr–Zr": 2.96}, "bulk": {"N–N": 3.24, "N–Zr": 2.29, "Zr–Zr": 3.24}}, "roomiest_hole's_radius_A": {"bicrystal": 2.34, "bulk": 1.99}}, "r²SCAN_sites": {"about": "The 12 most disturbed of the boundary's unlike sites, and then the bulk's.", "columns": ["element", "height_over_the_boundary_A", "in_each_repeat", "bonds", "shortest_bond_A", "mean_bond_A", "voronoi_volume_A3", "bader_charge_e"], "rows": [["Zr", 1.9, 2, 6, 2.23, 2.34, 13.1, 1.81], ["N", 0.47, 2, 5, 2.18, 2.21, 12.4, -1.79], ["Zr", 2.2, 2, 5, 2.13, 2.36, 15.8, 1.56], ["N", 1.82, 2, 4, 2.13, 2.15, 14.6, -1.74], ["Zr", 1.47, 2, 5, 2.22, 2.3, 15.0, 1.71], ["N", 0.56, 2, 6, 2.29, 2.33, 12.8, -1.96], ["N", 3.05, 2, 6, 2.22, 2.31, 12.0, -1.9], ["N", 3.43, 2, 6, 2.26, 2.32, 12.3, -1.93], ["Zr", 0.72, 2, 6, 2.18, 2.23, 11.1, 2.08], ["N", 2.4, 2, 6, 2.28, 2.31, 12.3, -2.01], ["Zr", 0.89, 2, 5, 2.29, 2.33, 15.7, 1.63], ["Zr", 3.08, 2, 6, 2.13, 2.24, 11.2, 2.13], ["Zr", "bulk", null, 6, 2.29, 2.29, 12.1, 1.98], ["N", "bulk", null, 6, 2.29, 2.29, 12.1, -1.98]]}, "r²SCAN_other_forms": [{"repeat_in_coincidence_cells": 1, "boundary_energy_J_m2": 2.007, "excess_volume_A3_per_A2": 0.43}, {"repeat_in_coincidence_cells": 1, "boundary_energy_J_m2": 2.022, "excess_volume_A3_per_A2": 0.44}], "r²SCAN_structure": {"about": "The relaxed bicrystal, in Cartesian Å. One boundary lies at z = 12.78, and the other at about 0.", "cell": [[3.243, 0.0, 0.0], [0.0, 15.21, 0.0], [0.0, 0.0, 25.555]], "atoms": ["N 0.00 0.09 0.47", "N 1.62 2.84 0.56", "Zr 1.62 8.54 0.72", "Zr 0.00 11.29 0.89", "Zr 1.62 14.16 1.47", "N 1.62 6.62 1.82", "Zr 0.00 1.80 1.90", "N 0.00 9.33 2.09", "Zr 1.62 4.52 2.20", "N 1.62 12.03 2.40", "N 0.00 14.83 3.05", "Zr 0.00 7.19 3.08", "N 1.62 2.45 3.43", "Zr 1.62 10.04 3.50", "Zr 0.00 12.76 3.86", "N 0.00 5.17 3.92", "Zr 1.62 0.35 4.39", "N 1.62 7.98 4.52", "Zr 0.00 3.14 4.86", "N 0.00 10.72 4.94", "N 1.62 13.46 5.35", "Zr 1.62 5.87 5.46", "N 0.00 1.06 5.84", "Zr 0.00 8.63 5.97", "N 1.62 3.80 6.39", "Zr 1.62 11.41 6.39", "Zr 0.00 14.18 6.81", "N 0.00 6.55 6.94", "Zr 1.62 1.73 7.32", "N 1.62 9.35 7.43", "N 0.00 12.10 7.83", "Zr 0.00 4.46 7.92", "N 1.62 14.84 8.25", "Zr 1.62 7.26 8.39", "N 0.00 2.44 8.85", "Zr 0.00 10.06 8.92", "Zr 1.62 12.78 9.28", "N 1.62 5.15 9.34", "Zr 0.00 0.41 9.70", "N 0.00 7.99 9.73", "N 1.62 10.78 10.38", "Zr 1.62 3.08 10.58", "N 0.00 13.49 10.69", "Zr 0.00 5.80 10.87", "N 1.62 0.98 10.96", "Zr 1.62 8.66 11.31", "Zr 0.00 11.53 11.89", "Zr 1.62 14.28 12.06", "N 1.62 4.77 12.22", "N 0.00 7.51 12.31", "N 0.00 15.12 13.25", "N 1.62 12.37 13.33", "Zr 1.62 6.67 13.50", "Zr 0.00 3.92 13.67", "Zr 1.62 1.05 14.25", "N 1.62 8.59 14.59", "Zr 0.00 13.41 14.68", "N 0.00 5.88 14.87", "Zr 1.62 10.69 14.98", "N 1.62 3.18 15.17", "N 0.00 0.38 15.82", "Zr 0.00 8.02 15.86", "N 1.62 12.76 16.21", "Zr 1.62 5.17 16.27", "Zr 0.00 2.45 16.64", "N 0.00 10.04 16.70", "Zr 1.62 14.86 17.16", "N 1.62 7.23 17.30", "Zr 0.00 12.07 17.63", "N 0.00 4.49 17.72", "N 1.62 1.74 18.13", "Zr 1.62 9.34 18.24", "N 0.00 14.15 18.61", "Zr 0.00 6.58 18.74", "N 1.62 11.41 19.17", "Zr 1.62 3.80 19.17", "Zr 0.00 1.03 19.59", "N 0.00 8.66 19.72", "Zr 1.62 13.48 20.09", "N 1.62 5.86 20.20", "N 0.00 3.11 20.61", "Zr 0.00 10.75 20.70", "N 1.62 0.37 21.03", "Zr 1.62 7.95 21.17", "N 0.00 12.77 21.63", "Zr 0.00 5.15 21.70", "Zr 1.62 2.43 22.06", "N 1.62 10.06 22.12", "Zr 0.00 14.80 22.48", "N 0.00 7.22 22.51", "N 1.62 4.43 23.16", "Zr 1.62 12.13 23.35", "N 0.00 1.72 23.46", "Zr 0.00 9.41 23.65", "N 1.62 14.22 23.74", "Zr 1.62 6.55 24.08", "Zr 0.00 3.68 24.66", "Zr 1.62 0.93 24.84", "N 1.62 10.44 25.00", "N 0.00 7.70 25.09"]}, "notes_on_the_results": {"doubts": ["Few or none of the search's random starts led straight to this form, so a lower one may well exist."]}, "run_times": ["search for the boundary's low forms, on the learned potential NEP89 (in LAMMPS) and the learned potential PET-MAD, 4 runs: 1,154 to 1,621 s each on 16 vCPUs (AMD EPYC, Intel Xeon).", "r²SCAN relaxation of the bulk, in our DFT code (2 atoms): 17 s on 16 vCPUs (AMD EPYC).", "r²SCAN relaxation of one form of the boundary, with single points of it and of the perfect crystal, in our DFT code, 4 runs (100 to 108 atoms): 271 to 605 s each on 16 vCPUs (AMD EPYC, Intel Xeon).", "r²SCAN relaxation of one form of the boundary, with single points of it and of the perfect crystal, in our DFT code (200 atoms): 1,114 s on 32 vCPUs (AMD EPYC).", "r²SCAN single points of the bicrystal and the perfect crystal, in our DFT code (100 atoms): 300 s on 32 vCPUs (AMD EPYC).", "search for the weakest cut, on the learned potential PET-MAD, 2 runs (100 to 200 atoms): 70 to 135 s each on 16 vCPUs (Intel Xeon).", "r²SCAN relaxation and single point of the cleaved cell, in our DFT code, 5 runs (58 to 200 atoms): 69 to 201 s each on one H100.", "search for the weakest cut, by annealing on broken bonds and then on the learned potential PET-MAD, 2 runs (100 to 200 atoms): 246 to 255 s each on 16 vCPUs (AMD EPYC, Intel Xeon).", "r²SCAN single point of the bicrystal, on the k-points of its wider cleaved cell, in our DFT code (100 atoms): 41 s on one H100.", "PBEsol relaxation of the bulk, in our DFT code (2 atoms): 16 s on 16 vCPUs (AMD EPYC).", "PBEsol single points of the bicrystal and the perfect crystal, in our DFT code (100 atoms): 27 s on one H100.", "PBEsol single point of the cleaved cell, in our DFT code (200 atoms): 59 s on one H100.", "PBEsol single point of the bicrystal, on the k-points of its wider cleaved cell, in our DFT code (100 atoms): 20 s on one H100.", "RPBE relaxation of the bulk, in our DFT code (2 atoms): 15 s on 16 vCPUs (AMD EPYC).", "RPBE single points of the bicrystal and the perfect crystal, in our DFT code (100 atoms): 32 s on one H100.", "RPBE single point of the cleaved cell, in our DFT code (200 atoms): 69 s on one H100.", "RPBE single point of the bicrystal, on the k-points of its wider cleaved cell, in our DFT code (100 atoms): 18 s on one H100.", "r²SCAN single points of the bicrystal and the perfect crystal, in our DFT code, 2 runs (100 to 108 atoms): 35 to 38 s each on one H100.", "search for the perfect crystal's weakest flat cut, on the learned potential PET-MAD (58 atoms): 48 s on 8 vCPUs (AMD EPYC)."]}